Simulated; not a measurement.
{"formula": "Fr2LiGaF6", "space_group": "P-3m1", "property": "orbital make-up of the electronic states", "method": {"name": "r²SCAN, with Löwdin's projections of the states", "program": "our DFT code", "known_error": "In our tests on 61 crystals, our DFT code and VASP agreed within 0.05 eV on a centre and 1 point on a share nine times in ten, but another choice of orbitals often changes a share by 10 to 60% of itself, and typically moves a centre by 0.1 eV, or by 0.3 for an early metal's d and 0.7 for a metal's p."}, "notes": ["Our DFT code projects the states on free atoms' orbitals, made orthogonal by Löwdin's method, and our own script averages over energy, so counts and shares are approximate.", "A shell's centre is the mean energy of the middle 80% of its filled states, over all its element's atoms, and its marks are the means around their 10% and 90% points. Its count includes its share of the bonds, so a formally empty shell has one too.", "What a shell has below the lowest energy that is counted, as in the 2s bands of N, O and F, is left out, so its count can be short.", "Energies are from the valence-band top, and states are counted down to −12 eV, or −17 for Ga 4s. A shell may have gaps between its marks, so its centre is a mean and needn't be a level. Weight in a distant band can pull a mark far out, and the centre too.", "The shares of the highest filled and the lowest empty state are means over any states that are degenerate with them. Those within 0.3 eV can differ, since a flatter band nearby can outweigh that state.", "The values leave out spin–orbit coupling.", "The remaining notes are on the crystal's structure and ground state.", "Nearly all the compounds of Fr from which the hull is built are copies of like elements' compounds, so a missing competing phase is likelier than usual.", "The gap of a halide in r²SCAN is typically 25 to 35% too narrow, by our tests.", "With spin–orbit coupling a gap in r²SCAN is usually too narrow, so it needn't be nearer the real one than the gap without."], "caution": "Some of these results are doubtful; see the notes after them.", "values": {"filled_shells": {"Ga 4s": {"electrons_per_atom": 0.4, "centre_eV": -4.39, "lower_mark_eV": -4.5, "upper_mark_eV": -3.9}, "Ga 4p": {"electrons_per_atom": 0.6, "centre_eV": -2.57, "lower_mark_eV": -3.4, "upper_mark_eV": -1.9}, "F 2p": {"electrons_per_atom": 5.7, "centre_eV": -0.98, "lower_mark_eV": -3.1, "upper_mark_eV": -0.1}}, "shares_within_0.3_eV_of_the_valence_band_top_percent": {"F 2p": 94, "the rest": 6}, "shares_within_0.3_eV_of_the_conduction_band_bottom_percent": {"Ga 4s": 10, "F 2p": 5, "the rest": 85}, "shares_of_the_highest_filled_state_percent": {"F 2p": 95, "the rest": 5}, "shares_of_the_lowest_empty_state_percent": {"Ga 4s": 9, "F 2p": 4, "the rest": 87}}, "structure": {"cell": {"a": 6.377, "c": 5.077}, "sites": [["Fr", "2d", "1/3", "2/3", 0.2288], ["Li", "1a", 0, 0, 0], ["Ga", "1b", 0, 0, 0.5], ["F", "6i", 0.1356, 0.8644, 0.73]], "relaxed_in": "r²SCAN", "starting_structure": "a guess, made by putting other elements into another crystal's structure, with its cell estimated from like compounds, by learned potentials and a fit to DFT's volumes"}, "ground_state": {"method": "r²SCAN", "program": "our DFT code", "energy_above_hull_meV_per_atom": 0, "magnetic_order": "none"}, "notes_on_the_results": {"notes": ["The rest of the states lies in shells that aren't named, such as most elements' outer s, or in no orbital, as between the atoms. At the conduction-band bottom it is so large that the named shells are a poor description. Most metals' empty p shells aren't projected on, so their neighbours' counts and shares take in part of that weight."]}, "run_times": {"this_property": ["Our DFT code, r²SCAN single point with density of states (10 atoms, 5×5×5 k-mesh, 1,100-point k-mesh for the density of states): 17 s on 16 vCPUs (Intel Xeon)."]}}